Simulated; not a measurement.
{"formula": "Mg3Mo2O8(SeO3)", "space_group": "P-1", "property": "Bader charges", "method": {"name": "r²SCAN, with Bader's analysis of the density", "program": "our DFT code", "known_error": "In our tests on over 100 crystals, our DFT code's and VASP's mean charges of an element differed by 0.01 e in the median, and by about 0.3 e at most, in perchlorates, where our DFT code's match a calculation with all the electrons."}, "notes": ["Sites are numbered by element in the order of the structure's list, and are given only where an element's atoms differ by 0.05 e or more.", "A Bader charge is not an oxidation state: in a salt it's usually smaller, and in an alloy it also counts how the atoms share the space.", "Our own script averages the atoms' charges, and gives any maximum of the density on a bond between two like atoms of a non-metal or metalloid to those atoms.", "The remaining notes are on the crystal's structure and ground state.", "In a wide-gap oxide of Ti, V, Nb, Ta, Mo or W, the gap in r²SCAN is typically 0 to 15% below the measured edge of absorption, by our tests."], "values": {"mean_charges_e": {"Mg": 1.77, "Mo": 2.82, "Se": 2.07, "O": -1.18}, "charges_of_unlike_sites_e": {"O1": -1.32, "O2": -1.01, "O3": -1.28, "O4": -1.27, "O5": -1.02, "O6": -1.28, "O7": -1.34, "O8": -1.19, "O9": -1.28, "O10": -1.0, "O11": -1.02}, "mean_basin_volumes_Å3": {"Mg": 4.7, "Mo": 9.1, "Se": 15.4, "O": 14.3}}, "structure": {"cell": {"a": 6.533, "b": 6.549, "c": 10.007, "alpha": 74.41, "beta": 87.04, "gamma": 85.1}, "sites": [["Mg", "2i", 0.0323, 0.2985, 0.1258], ["Mg", "2i", 0.2326, 0.689, 0.6095], ["Mg", "2i", 0.3397, 0.3184, 0.8709], ["Mo", "2i", 0.1081, 0.7058, 0.2354], ["Mo", "2i", 0.2122, 0.2844, 0.4999], ["Se", "2i", 0.4716, 0.8538, 0.8151], ["O", "2i", 0.0152, 0.3669, 0.9088], ["O", "2i", 0.0637, 0.9787, 0.1934], ["O", "2i", 0.0832, 0.3404, 0.3273], ["O", "2i", 0.124, 0.6501, 0.4346], ["O", "2i", 0.2027, 0.0114, 0.557], ["O", "2i", 0.218, 0.354, 0.6723], ["O", "2i", 0.2895, 0.668, 0.8136], ["O", "2i", 0.3399, 0.9962, 0.9086], ["O", "2i", 0.3507, 0.3008, 0.0747], ["O", "2i", 0.3662, 0.6648, 0.1979], ["O", "2i", 0.4654, 0.32, 0.4456]], "relaxed_in": "r²SCAN", "starting_structure": "a guess, made by putting other elements into another crystal's structure, and relaxing or resizing it with learned potentials"}, "ground_state": {"method": "r²SCAN", "program": "our DFT code", "energy_above_hull_meV_per_atom": 5, "magnetic_order": "none"}, "run_times": {"this_property": ["Our DFT code, r²SCAN single point with Bader charges (34 atoms, 108 k-points): 31 s on 16 vCPUs (AMD EPYC)."]}}